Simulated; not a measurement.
{"material": "amorphous Si₇₁Al₂₁Mg₈ oxide", "family": "silicate, aluminate and oxynitride glasses", "design": {"Al": 21, "Mg": 8, "Sr": 0, "La": 0, "Y": 0, "Sc": 0, "Ta": 0, "Ti": 0, "nitrogen": 0}, "nominal_atomic_percent": {"Si": 25.22, "Al": 7.46, "Mg": 2.84, "O": 64.48}, "method": "One small cell of this glass, which a learned potential quenched from the melt. r²SCAN in the DFT code relaxed the atoms without spin, in a cell whose volume the potential had set, and HSE06 was run on the result. A gap lies between a cell's highest filled and lowest empty levels at Γ, so tail and defect states count. The formation energy is from the elements' crystals and O₂ and N₂ molecules, with no correction. The quench is many orders of magnitude faster than any real melt's, and the glass has no hydrogen or pores, so a deposited film may be denser or lighter. This composition may crystallise or unmix when it is really melted.", "check_against_measurements": "None of these values has been checked against measurements.", "atoms_in_the_cell": {"Al": 6, "Mg": 3, "O": 52, "Si": 20}, "shows_crystalline_order": false, "formation_energy_ev_per_atom": -2.921, "r2scan_gap_ev": 4.871, "hse06_gap_ev": 5.974, "relaxation": {"converged": true, "steps": 5, "energy_change_ev": -0.068, "largest_force_left_ev_per_angstrom": 0.045}, "structure_from_the_learned_potential": {"cubic_cell_side_angstrom": 10.506, "positions_angstrom": {"Al": [[5.774, 6.226, 2.937], [4.14, 3.507, 9.045], [3.432, 2.894, 5.754], [2.966, 5.1, 1.134], [5.688, 0.744, 6.508], [4.485, 5.252, 6.97]], "Mg": [[8.29, 2.788, 7.766], [8.19, 5.075, 3.104], [2.965, 0.142, 4.844]], "O": [[0.416, 5.871, 6.367], [7.272, 6.434, 1.936], [3.1, 6.172, 6.449], [7.829, 3.057, 9.577], [6.159, 10.307, 5.125], [4.902, 2.056, 9.473], [1.704, 6.345, 4.179], [10.346, 10.34, 9.251], [10.093, 5.218, 2.372], [3.636, 3.634, 7.416], [6.994, 6.146, 4.342], [5.918, 10.402, 0.184], [5.84, 0.04, 8.057], [4.879, 5.152, 8.859], [5.097, 3.909, 5.532], [0.204, 7.74, 2.487], [0.406, 2.778, 2.993], [1.575, 6.124, 0.862], [8.247, 0.953, 0.732], [10.385, 8.066, 7.753], [7.272, 3.35, 3.96], [2.677, 4.077, 2.496], [8.493, 6.98, 6.373], [4.514, 5.882, 0.817], [3.192, 8.721, 1.225], [5.366, 4.543, 2.842], [5.375, 1.783, 3.5], [1.588, 1.843, 9.214], [2.915, 3.803, 10.315], [6.867, 2.119, 6.429], [0.42, 3.461, 0.42], [9.984, 1.979, 7.538], [1.332, 10.36, 7.401], [5.852, 6.346, 6.744], [4.337, 7.712, 9.509], [7.655, 4.504, 6.268], [4.038, 1.226, 6.109], [2.652, 1.893, 4.133], [2.258, 8.856, 3.744], [0.026, 8.165, 5.112], [6.762, 6.7, 9.958], [6.88, 10.211, 2.598], [2.104, 4.0, 5.35], [3.656, 10.247, 9.605], [4.572, 7.439, 3.128], [8.641, 3.396, 1.657], [4.292, 10.045, 3.316], [7.912, 8.769, 0.702], [2.202, 1.781, 1.416], [1.798, 8.477, 9.454], [9.398, 6.699, 0.383], [6.341, 2.692, 1.313]], "Si": [[7.205, 6.116, 5.962], [5.159, 6.378, 9.92], [6.654, 3.436, 5.511], [0.743, 9.205, 8.472], [1.014, 7.762, 3.893], [2.064, 2.652, 2.863], [1.865, 5.549, 5.626], [7.263, 10.197, 1.015], [1.784, 2.619, 0.086], [10.217, 3.648, 1.85], [3.622, 8.655, 2.764], [6.005, 3.103, 2.821], [7.838, 7.16, 0.587], [3.257, 8.777, 10.094], [5.772, 0.194, 3.639], [5.099, 0.474, 9.405], [0.138, 6.503, 1.424], [7.765, 2.509, 0.536], [10.076, 7.25, 6.409], [0.49, 1.046, 8.288]]}}, "structure_relaxed_by_dft": {"cubic_cell_side_angstrom": 10.506, "positions_angstrom": {"Al": [[5.77, 6.233, 2.976], [4.136, 3.511, 9.035], [3.451, 2.893, 5.75], [2.951, 5.095, 1.11], [5.686, 0.731, 6.514], [4.489, 5.275, 6.976]], "Mg": [[8.32, 2.781, 7.769], [8.186, 5.054, 3.083], [2.95, 0.143, 4.863]], "O": [[0.427, 5.857, 6.34], [7.257, 6.439, 1.949], [3.108, 6.188, 6.438], [7.823, 3.075, 9.569], [6.158, 10.306, 5.122], [4.888, 2.054, 9.463], [1.725, 6.341, 4.179], [10.36, 10.326, 9.248], [10.108, 5.2, 2.373], [3.643, 3.653, 7.404], [7.009, 6.11, 4.358], [5.894, 10.408, 0.19], [5.841, 0.028, 8.063], [4.885, 5.163, 8.863], [5.108, 3.923, 5.524], [0.208, 7.725, 2.502], [0.397, 2.756, 2.984], [1.558, 6.128, 0.847], [8.23, 0.973, 0.704], [10.402, 8.052, 7.755], [7.266, 3.351, 3.962], [2.635, 4.079, 2.47], [8.512, 6.979, 6.363], [4.497, 5.886, 0.817], [3.203, 8.719, 1.22], [5.337, 4.549, 2.86], [5.362, 1.794, 3.513], [1.609, 1.82, 9.201], [2.901, 3.803, 10.298], [6.854, 2.121, 6.447], [0.419, 3.43, 0.406], [10.005, 1.97, 7.539], [1.339, 10.347, 7.401], [5.87, 6.359, 6.745], [4.337, 7.717, 9.507], [7.656, 4.489, 6.291], [4.034, 1.226, 6.12], [2.65, 1.879, 4.116], [2.265, 8.861, 3.753], [0.064, 8.167, 5.125], [6.751, 6.72, 9.979], [6.873, 10.24, 2.594], [2.117, 3.988, 5.345], [3.638, 10.248, 9.581], [4.571, 7.455, 3.15], [8.642, 3.412, 1.64], [4.292, 10.061, 3.311], [7.897, 8.785, 0.717], [2.201, 1.775, 1.405], [1.801, 8.464, 9.456], [9.384, 6.718, 0.409], [6.339, 2.715, 1.322]], "Si": [[7.22, 6.102, 5.978], [5.154, 6.385, 9.927], [6.655, 3.429, 5.522], [0.751, 9.195, 8.475], [1.032, 7.756, 3.9], [2.051, 2.634, 2.848], [1.889, 5.533, 5.623], [7.251, 10.228, 1.014], [1.789, 2.599, 0.067], [10.223, 3.631, 1.834], [3.631, 8.673, 2.765], [5.994, 3.112, 2.84], [7.82, 7.18, 0.609], [3.257, 8.777, 10.088], [5.767, 0.209, 3.646], [5.085, 0.468, 9.401], [0.133, 6.501, 1.432], [7.75, 2.529, 0.523], [10.1, 7.241, 6.407], [0.494, 1.029, 8.286]]}}, "run_times": ["a learned potential's quench at 7 K/ps in LAMMPS, 4 melts to a run, 4 runs (400 to 402 atoms): 2,792 to 2,838 s each on 4 vCPUs (AMD EPYC).", "a learned potential's quench of 6 small cells in LAMMPS (79 atoms): 163 s on 4 vCPUs (AMD EPYC).", "r²SCAN relaxation, 6 runs (79 to 81 atoms): 22 to 120 s each on 16 vCPUs (Intel Xeon).", "r²SCAN single point, 6 runs (79 to 81 atoms): 6 to 14 s each on 16 vCPUs (Intel Xeon).", "HSE06 single point, 6 runs (79 to 81 atoms): 13 to 42 s each on 16 vCPUs (Intel Xeon)."]}